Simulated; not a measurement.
{"material": "P6₃/mmc BN(0001) on Pm-3m Ca₃SnO(110)", "family": "junctions of semiconductors and insulators", "design": {"substrate": "Ca3SnO", "film": "BN", "fit": 1}, "method": "One abrupt interface between two stoichiometric slabs in vacuum, at 0 K, with the film strained to the substrate. Indices are on the axes of each space group's standard setting. Each crystal was relaxed beforehand in r²SCAN+rVV10 in VASP. The learned potential PET-MAD ranked its faces and endings, and with D3 chose the arrangement, and but for magnetic metals and some other magnets set the film's thinning and inner displacements and each slab's far face, which DFT holds as they are. r²SCAN+rVV10 in our DFT code (PAW, 480 eV, dipole correction) relaxed up to 6 Å on each side of the interface, and the same atoms of each slab alone, for up to three pairs of endings. The values are those of the pair with the highest work of separation less the cost of its two cuts, which is the potential's less what the bare slabs gain in DFT. Band edges are those of the unstrained bulk crystals in HSE06, plus any spin–orbit shift from r²SCAN in VASP, lined up by the atoms' potentials in each slab's middle, and followed to the interface along any field there.", "check_against_measurements": {"summary": "The valence offsets were compared with published measurements on 103 pairs, whatever face was measured, and the conduction offsets on 40, many of them derived from measured gaps. They were 0.91 and 0.93 eV off (root mean square). Half of the valence offsets were within 0.38 eV, but 19 missed by over 1 eV, and the worst by 3.9 eV. Sorted afterwards, those with a face that is said to be made neutral by a partly filled plane, or with a warning of a field, did no better than predicting no change, and those with a gap of over 6 eV were about 1.2 eV off. The work and the dipole are unchecked. About a fifth of the library was added after this comparison: most of its magnets, ordered alloys and semimetals, every crystal of over 24 atoms, and those with Pr, Nd or a noble gas.", "properties": {"valence offset": {"bar": "missed, with a mean error in a change of 0.92 eV, against a bar of 0.35 and 1.76 for predicting no change", "least_change_taken_as_resolved": "0.95 eV"}, "conduction offset": {"bar": "missed, with a mean error in a change of 0.70 eV, against a bar of 0.35 and 1.42 for predicting no change", "least_change_taken_as_resolved": "0.95 eV"}}}, "warnings": ["Nothing tests how far the two crystals would react in time, or whether this interface could be grown. Other faces, endings or oxygen contents can give very different values."], "caution": "Some of these results are doubtful; see the notes after them.", "substrate": {"formula": "Ca3SnO", "space_group": "Pm-3m", "lattice_lengths_A": [4.809, 4.809, 4.809], "face": "(110)", "cells_in_the_ending": 1, "outer_planes_before_relaxing": "Ca, CaSnO at 1.7 Å (the cut goes through a plane of Ca₂, and leaves it partly filled, with Ca)", "on_the_relaxed_bare_face": "each element's outermost atom lies at a depth of 0.0 Å for Ca, 1.4 Å for O and 1.4 Å for Sn", "hse06_gap_eV": 0.24, "r2scan_rvv10_gap_without_spin_orbit_coupling_eV": 0.12, "spin_orbit_coupling_included": true, "bare_ionisation_energy_eV": 1.86, "bare_electron_affinity_eV": 1.62}, "film": {"formula": "BN", "space_group": "P6_3/mmc", "lattice_lengths_A": [2.502, 2.502, 6.471], "face": "(0001)", "cells_in_the_ending": 1, "outer_planes_before_relaxing": "BN, BN at 3.2 Å", "on_the_relaxed_bare_face": "each element's outermost atom lies at a depth of 0.0 Å for B and 0.0 Å for N", "note": "The lattice lengths are the unstrained crystal's, and the bare levels the strained film's.", "hse06_gap_eV": 5.52, "r2scan_rvv10_gap_without_spin_orbit_coupling_eV": 4.72, "spin_orbit_coupling_included": false, "bare_ionisation_energy_eV": 6.66, "bare_electron_affinity_eV": 1.14}, "fit": "12 cells of BN(0001) on 2 of Ca₃SnO(110), with [11-20] along [001], in 65.4 Å² and 214 atoms; the film is strained by +4.6% and −3.9% in the plane and +0.6% along its normal", "values": {"valence_offset_eV": -5.37, "conduction_offset_eV": -0.1, "work_of_separation_J_per_m2": 0.3, "shortest_distance_across_A": 2.8, "interface_dipole_eV": -0.58, "alignment": "between types I and II, as the two conduction edges are nearly level"}, "standard_errors": {"valence_offset_eV": 0.2, "conduction_offset_eV": 0.2, "interface_dipole_eV": 0.2}, "definitions": {"valence_offset_eV": "The film's valence edge less the substrate's.", "conduction_offset_eV": "The film's conduction edge less the substrate's.", "work_of_separation_J_per_m2": "The energy to part the interface into two relaxed slabs, with the film still strained.", "shortest_distance_across_A": "The shortest distance between an atom of the substrate and one of the film.", "interface_dipole_eV": "How far joining raises the film's levels against the substrate's, from where a common vacuum level puts them.", "standard_errors": "Rough allowances for tied endings, a field in a slab, charge in r²SCAN's bands or a semimetal's gap on the k-mesh. They aren't statistical, and leave out the method's own error."}, "search": ["the learned potential PET-MAD, with D3's dispersion, relaxed 32 placings, and has a work of separation of 0.36 J/m² for this one", "Ca₃SnO ends, before relaxing and in one cell of its face, in Ca, CaSnO at 1.7 Å (the cut goes through a plane of Ca₂, and leaves it partly filled, with Ca)", "BN ends, before relaxing and in one cell of its face, in BN, BN at 3.2 Å"], "other_endings": [], "bonding": "shortest distance across 2.80 Å (N–Ca, the film's atom first); contacts within 1.17 times their covalent radii and 0.7 Å of both atoms' shortest: N–Ca 1.5 per nm² at 2.80 Å, B–Ca 1.5 per nm² at 3.03 Å", "structure": {"cell_A": [[4.809, 0.0, 0.0], [0.0, 13.601, 0.0], [0.0, 0.0, 56.0]], "symbols": "Ca Ca Sn O Ca Ca Ca Sn O Ca Ca Ca Sn O Ca Ca Ca Sn O Ca Ca Ca Sn O Ca Ca Ca Sn O Ca Ca Ca Sn O Ca Ca Ca Sn O Ca Ca Ca Sn O Ca Ca Ca Sn O Ca Ca Ca Sn O Ca Ca Ca Sn O Ca Ca Ca Sn O Ca Ca Ca Sn O Ca B N B N B N B N B N B N B N B N B N B N B N B N B N B N B N B N B N B N B N B N B N B N B N B N B N B N B N B N B N B N B N B N B N B N B N B N B N B N B N B N B N B N B N B N B N B N B N B N B N B N B N B N B N B N B N B N B N B N B N B N B N B N B N B N B N B N B N B N B N B N B N B N", "substrate_atoms": 70, "positions_from_the_learned_potential_A": [[2.4, 5.44, 6.8], [4.81, 3.31, 8.1], [4.8, 13.53, 8.2], [2.4, 3.6, 8.15], [2.4, 1.62, 9.64], [2.4, 5.02, 9.98], [4.81, 0.03, 11.54], [4.81, 3.36, 11.56], [2.4, 13.6, 11.57], [2.4, 5.1, 13.23], [2.4, 1.7, 13.23], [0.0, 3.4, 14.93], [0.0, 0.0, 14.93], [2.4, 3.4, 14.93], [2.4, 1.7, 16.63], [2.4, 5.1, 16.63], [0.0, 0.0, 18.33], [0.0, 3.4, 18.33], [2.4, 0.0, 18.33], [2.4, 5.1, 20.03], [2.4, 1.7, 20.03], [0.0, 3.4, 21.73], [0.0, 0.0, 21.73], [2.4, 3.4, 21.73], [2.4, 1.7, 23.43], [2.4, 5.1, 23.43], [4.81, 0.05, 25.14], [4.81, 3.37, 25.09], [2.4, 13.6, 25.08], [2.4, 5.04, 26.72], [2.4, 1.62, 27.07], [4.81, 3.34, 28.53], [4.8, 13.55, 28.48], [2.4, 3.59, 28.53], [2.4, 5.39, 29.97], [2.4, 12.25, 6.8], [4.81, 10.11, 8.1], [4.8, 6.73, 8.2], [2.4, 10.4, 8.15], [2.4, 8.42, 9.64], [2.4, 11.82, 9.98], [4.81, 6.83, 11.54], [4.81, 10.16, 11.56], [2.4, 6.8, 11.57], [2.4, 11.9, 13.23], [2.4, 8.5, 13.23], [0.0, 10.2, 14.93], [0.0, 6.8, 14.93], [2.4, 10.2, 14.93], [2.4, 8.5, 16.63], [2.4, 11.9, 16.63], [0.0, 6.8, 18.33], [0.0, 10.2, 18.33], [2.4, 6.8, 18.33], [2.4, 11.9, 20.03], [2.4, 8.5, 20.03], [0.0, 10.2, 21.73], [0.0, 6.8, 21.73], [2.4, 10.2, 21.73], [2.4, 8.5, 23.43], [2.4, 11.9, 23.43], [4.81, 6.83, 25.15], [4.81, 10.17, 25.07], [2.4, 6.79, 25.08], [2.4, 11.84, 26.67], [2.4, 8.4, 27.05], [4.81, 10.14, 28.44], [4.8, 6.75, 28.48], [2.4, 10.37, 28.46], [2.41, 12.15, 29.88], [2.27, 8.15, 49.2], [1.07, 8.93, 49.2], [1.06, 8.85, 45.85], [2.27, 8.08, 45.86], [2.27, 8.1, 42.5], [1.06, 8.87, 42.5], [1.06, 8.86, 39.24], [2.26, 8.09, 39.24], [2.27, 8.09, 35.89], [1.07, 8.86, 35.88], [1.1, 8.78, 32.67], [2.31, 8.01, 32.68], [3.48, 5.88, 49.2], [2.27, 6.66, 49.2], [2.27, 6.59, 45.85], [3.47, 5.81, 45.86], [3.47, 5.83, 42.5], [2.27, 6.6, 42.5], [2.26, 6.6, 39.24], [3.46, 5.82, 39.24], [3.47, 5.82, 35.88], [2.27, 6.6, 35.87], [2.31, 6.53, 32.65], [3.51, 5.75, 32.56], [4.68, 8.15, 49.2], [3.48, 8.93, 49.2], [3.47, 8.85, 45.85], [4.67, 8.08, 45.86], [4.67, 8.1, 42.5], [3.47, 8.87, 42.5], [3.46, 8.86, 39.24], [4.66, 8.09, 39.24], [4.67, 8.09, 35.89], [3.47, 8.86, 35.88], [3.51, 8.78, 32.67], [4.71, 8.01, 32.64], [1.07, 5.88, 49.2], [4.68, 6.66, 49.2], [4.67, 6.59, 45.85], [1.06, 5.81, 45.86], [1.06, 5.83, 42.5], [4.67, 6.6, 42.5], [4.66, 6.6, 39.24], [1.06, 5.82, 39.24], [1.07, 5.82, 35.88], [4.67, 6.6, 35.88], [4.71, 6.53, 32.57], [1.11, 5.75, 32.56], [2.27, 3.62, 49.2], [1.07, 4.39, 49.2], [1.06, 4.32, 45.85], [2.27, 3.54, 45.86], [2.27, 3.56, 42.5], [1.06, 4.34, 42.5], [1.06, 4.33, 39.24], [2.26, 3.55, 39.24], [2.27, 3.55, 35.88], [1.07, 4.33, 35.87], [1.1, 4.25, 32.63], [2.31, 3.48, 32.59], [3.48, 1.35, 49.2], [2.27, 2.13, 49.2], [2.27, 2.05, 45.85], [3.47, 1.27, 45.86], [3.47, 1.29, 42.5], [2.27, 2.07, 42.5], [2.26, 2.06, 39.24], [3.46, 1.29, 39.24], [3.47, 1.29, 35.88], [2.27, 2.06, 35.87], [2.31, 1.98, 32.63], [3.51, 1.21, 32.65], [4.68, 3.62, 49.2], [3.48, 4.39, 49.2], [3.47, 4.32, 45.85], [4.67, 3.54, 45.86], [4.67, 3.56, 42.5], [3.47, 4.34, 42.5], [3.46, 4.33, 39.24], [4.66, 3.55, 39.24], [4.67, 3.55, 35.88], [3.47, 4.33, 35.87], [3.51, 4.24, 32.63], [4.71, 3.47, 32.67], [1.07, 1.35, 49.2], [4.68, 2.13, 49.2], [4.67, 2.05, 45.85], [1.06, 1.27, 45.86], [1.06, 1.29, 42.5], [4.67, 2.07, 42.5], [4.66, 2.06, 39.24], [1.06, 1.29, 39.24], [1.07, 1.29, 35.88], [4.67, 2.06, 35.88], [4.71, 1.98, 32.67], [1.11, 1.21, 32.66], [2.27, 12.69, 49.2], [1.07, 13.46, 49.2], [1.06, 13.39, 45.85], [2.27, 12.61, 45.86], [2.27, 12.63, 42.5], [1.06, 13.41, 42.5], [1.06, 13.4, 39.24], [2.26, 12.62, 39.24], [2.27, 12.62, 35.88], [1.07, 13.4, 35.88], [1.1, 13.33, 32.64], [2.31, 12.54, 32.55], [3.48, 10.42, 49.2], [2.27, 11.19, 49.2], [2.27, 11.12, 45.85], [3.47, 10.34, 45.86], [3.47, 10.36, 42.5], [2.27, 11.14, 42.5], [2.26, 11.13, 39.24], [3.46, 10.35, 39.24], [3.47, 10.35, 35.88], [2.27, 11.13, 35.87], [2.31, 11.04, 32.67], [3.51, 10.28, 32.67], [4.68, 12.69, 49.2], [3.48, 13.46, 49.2], [3.47, 13.39, 45.85], [4.67, 12.61, 45.86], [4.67, 12.63, 42.5], [3.47, 13.41, 42.5], [3.46, 13.4, 39.24], [4.66, 12.62, 39.24], [4.68, 12.62, 35.88], [3.47, 13.4, 35.87], [3.51, 13.33, 32.65], [4.71, 12.55, 32.7], [1.07, 10.42, 49.2], [4.68, 11.19, 49.2], [4.67, 11.12, 45.85], [1.06, 10.34, 45.86], [1.06, 10.36, 42.5], [4.67, 11.14, 42.5], [4.66, 11.13, 39.24], [1.06, 10.35, 39.24], [1.07, 10.35, 35.88], [4.68, 11.13, 35.87], [4.71, 11.05, 32.71], [1.1, 10.28, 32.68]], "relaxed_positions_A": [[2.4, 5.44, 6.8], [4.81, 3.31, 8.1], [4.8, 13.53, 8.2], [2.4, 3.6, 8.15], [2.4, 1.62, 9.64], [2.4, 5.02, 9.98], [4.81, 0.03, 11.54], [4.81, 3.36, 11.56], [2.4, 13.6, 11.57], [2.4, 5.1, 13.23], [2.4, 1.7, 13.23], [0.0, 3.4, 14.93], [0.0, 0.0, 14.93], [2.4, 3.4, 14.93], [2.4, 1.7, 16.63], [2.4, 5.1, 16.63], [0.0, 0.0, 18.33], [0.0, 3.4, 18.33], [2.4, 0.0, 18.33], [2.4, 5.1, 20.03], [2.4, 1.7, 20.03], [0.0, 3.4, 21.73], [0.0, 0.0, 21.73], [2.4, 3.4, 21.73], [2.4, 1.7, 23.43], [2.4, 5.1, 23.43], [4.81, 0.03, 25.12], [4.81, 3.36, 25.13], [2.4, 13.6, 25.1], [2.4, 5.02, 26.69], [2.4, 1.63, 27.01], [4.81, 3.32, 28.5], [4.81, 13.54, 28.47], [2.4, 3.6, 28.48], [2.4, 5.41, 29.86], [2.4, 12.25, 6.8], [4.81, 10.11, 8.1], [4.8, 6.73, 8.2], [2.4, 10.4, 8.15], [2.4, 8.42, 9.64], [2.4, 11.82, 9.98], [4.81, 6.83, 11.54], [4.81, 10.16, 11.56], [2.4, 6.8, 11.57], [2.4, 11.9, 13.23], [2.4, 8.5, 13.23], [0.0, 10.2, 14.93], [0.0, 6.8, 14.93], [2.4, 10.2, 14.93], [2.4, 8.5, 16.63], [2.4, 11.9, 16.63], [0.0, 6.8, 18.33], [0.0, 10.2, 18.33], [2.4, 6.8, 18.33], [2.4, 11.9, 20.03], [2.4, 8.5, 20.03], [0.0, 10.2, 21.73], [0.0, 6.8, 21.73], [2.4, 10.2, 21.73], [2.4, 8.5, 23.43], [2.4, 11.9, 23.43], [4.81, 6.83, 25.13], [4.81, 10.16, 25.11], [2.4, 6.8, 25.1], [2.4, 11.82, 26.66], [2.4, 8.42, 27.01], [4.81, 10.12, 28.48], [4.8, 6.74, 28.49], [2.4, 10.39, 28.45], [2.4, 12.21, 29.8], [2.29, 8.08, 49.13], [1.09, 8.85, 49.13], [1.08, 8.78, 45.78], [2.28, 8.0, 45.79], [2.28, 8.02, 42.43], [1.08, 8.8, 42.43], [1.07, 8.79, 39.17], [2.27, 8.01, 39.17], [2.28, 8.09, 35.9], [1.08, 8.87, 35.9], [1.1, 8.79, 32.65], [2.31, 8.02, 32.67], [3.49, 5.81, 49.13], [2.29, 6.59, 49.13], [2.28, 6.51, 45.78], [3.48, 5.74, 45.79], [3.48, 5.76, 42.43], [2.28, 6.53, 42.43], [2.27, 6.52, 39.17], [3.48, 5.75, 39.17], [3.48, 5.83, 35.9], [2.28, 6.6, 35.9], [2.31, 6.54, 32.67], [3.51, 5.75, 32.6], [4.69, 8.08, 49.13], [3.49, 8.85, 49.13], [3.48, 8.78, 45.78], [4.69, 8.0, 45.79], [4.68, 8.02, 42.43], [3.48, 8.8, 42.43], [3.48, 8.79, 39.17], [4.68, 8.01, 39.17], [4.68, 8.09, 35.9], [3.48, 8.87, 35.9], [3.51, 8.79, 32.65], [4.71, 8.02, 32.66], [1.09, 5.81, 49.13], [4.69, 6.59, 49.13], [4.69, 6.51, 45.78], [1.08, 5.74, 45.79], [1.08, 5.76, 42.43], [4.68, 6.53, 42.43], [4.68, 6.52, 39.17], [1.07, 5.75, 39.17], [1.08, 5.83, 35.9], [4.68, 6.6, 35.9], [4.71, 6.54, 32.58], [1.11, 5.75, 32.62], [2.29, 3.55, 49.13], [1.09, 4.32, 49.13], [1.08, 4.25, 45.78], [2.28, 3.47, 45.79], [2.28, 3.49, 42.43], [1.08, 4.27, 42.43], [1.07, 4.26, 39.17], [2.27, 3.48, 39.17], [2.28, 3.56, 35.9], [1.08, 4.34, 35.9], [1.1, 4.26, 32.64], [2.31, 3.49, 32.61], [3.49, 1.28, 49.13], [2.29, 2.05, 49.13], [2.28, 1.98, 45.78], [3.48, 1.2, 45.79], [3.48, 1.22, 42.43], [2.28, 2.0, 42.43], [2.27, 1.99, 39.17], [3.48, 1.21, 39.17], [3.48, 1.29, 35.91], [2.28, 2.07, 35.9], [2.31, 1.99, 32.63], [3.51, 1.22, 32.66], [4.69, 3.55, 49.13], [3.49, 4.32, 49.13], [3.48, 4.25, 45.78], [4.69, 3.47, 45.79], [4.68, 3.49, 42.43], [3.48, 4.27, 42.43], [3.48, 4.26, 39.17], [4.68, 3.48, 39.17], [4.68, 3.56, 35.9], [3.48, 4.34, 35.9], [3.51, 4.26, 32.64], [4.71, 3.49, 32.65], [1.09, 1.28, 49.13], [4.69, 2.05, 49.13], [4.69, 1.98, 45.78], [1.08, 1.2, 45.79], [1.08, 1.22, 42.43], [4.68, 2.0, 42.43], [4.68, 1.99, 39.17], [1.07, 1.21, 39.17], [1.08, 1.29, 35.91], [4.68, 2.07, 35.91], [4.71, 1.99, 32.66], [1.1, 1.22, 32.67], [2.29, 12.61, 49.13], [1.09, 13.39, 49.13], [1.08, 13.31, 45.78], [2.28, 12.54, 45.79], [2.28, 12.56, 42.43], [1.08, 13.33, 42.43], [1.07, 13.32, 39.17], [2.27, 12.55, 39.17], [2.28, 12.63, 35.91], [1.08, 13.4, 35.91], [1.1, 13.34, 32.65], [2.31, 12.56, 32.57], [3.49, 10.35, 49.13], [2.29, 11.12, 49.13], [2.28, 11.05, 45.78], [3.48, 10.27, 45.79], [3.48, 10.29, 42.43], [2.28, 11.07, 42.43], [2.27, 11.06, 39.17], [3.48, 10.28, 39.17], [3.48, 10.36, 35.91], [2.28, 11.14, 35.9], [2.31, 11.06, 32.66], [3.51, 10.29, 32.66], [4.69, 12.61, 49.13], [3.49, 13.39, 49.13], [3.48, 13.31, 45.78], [4.69, 12.54, 45.79], [4.68, 12.56, 42.43], [3.48, 13.33, 42.43], [3.48, 13.32, 39.17], [4.68, 12.55, 39.17], [4.68, 12.63, 35.91], [3.48, 13.4, 35.91], [3.52, 13.34, 32.66], [4.71, 12.56, 32.74], [1.09, 10.35, 49.13], [4.69, 11.12, 49.13], [4.69, 11.05, 45.78], [1.08, 10.27, 45.79], [1.08, 10.29, 42.43], [4.68, 11.07, 42.43], [4.68, 11.06, 39.17], [1.07, 10.28, 39.17], [1.08, 10.36, 35.91], [4.68, 11.14, 35.91], [4.71, 11.07, 32.68], [1.1, 10.29, 32.66]], "largest_force_eV_per_A": 0.03}, "notes_on_the_results": {"warnings": ["Ca₃SnO's bare levels, and so the dipole, are those of its partly filled plane, and may be far from a real surface's. So may the line-up, where the crystals hardly bond.", "r²SCAN all but closes Ca₃SnO's gap, so its edges are less sure.", "In r²SCAN's narrower gaps the two crystals' bands overlap, so charge that passes between them may make the offsets too small."]}, "run_times": ["structure search with the learned potential PET-MAD and D3 (214 atoms): 942 s on 16 vCPUs (AMD EPYC).", "r²SCAN+rVV10 potentials and edges of a bulk crystal in our DFT code, 2 runs (4 to 5 atoms): 3 to 4 s each on 16 vCPUs (AMD EPYC).", "HSE06 band edges of a bulk crystal in our DFT code, 2 runs (4 to 5 atoms): 4 to 8 s each on 16 vCPUs (AMD EPYC).", "r²SCAN+rVV10 relaxation of a slab in our DFT code, 3 runs (70 to 214 atoms): 80 to 958 s each on 16 vCPUs (Intel Xeon).", "r²SCAN+rVV10 single point of a slab in our DFT code, 3 runs (70 to 214 atoms): 50 to 468 s each on 16 vCPUs (Intel Xeon)."]}